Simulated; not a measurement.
{"formula": "Sc2Ni3Zn4", "space_group": "Fmmm", "property": "Bader charges", "method": {"name": "r²SCAN, with Bader's analysis of the density", "program": "our DFT code", "known_error": "In our tests on over 100 crystals, our DFT code's and VASP's mean charges of an element differed by 0.01 e in the median, and by about 0.3 e at most, in perchlorates, where our DFT code's match a calculation with all the electrons."}, "notes": ["A Bader charge is not an oxidation state: in a salt it's usually smaller, and in an alloy it also counts how the atoms share the space.", "Our own script averages the atoms' charges, and gives any maximum of the density on a bond between two like atoms of a non-metal or metalloid to those atoms.", "Electrons between the atoms, as in an electride, count as an atom's unless the density has a maximum there."], "values": {"mean_charges_e": {"Sc": 1.52, "Ni": -0.64, "Zn": -0.28}, "mean_basin_volumes_Å3": {"Sc": 11.1, "Ni": 13.9, "Zn": 16.2}}, "structure": {"cell": {"a": 4.857, "b": 8.494, "c": 12.458}, "sites": [["Sc", "8i", 0, 0, 0.3831], ["Ni", "4a", 0, 0, 0], ["Ni", "8e", 0.25, 0.25, 0], ["Zn", "16m", 0, 0.1619, 0.1662]], "relaxed_in": "r²SCAN", "starting_structure": "a guess, made by putting other elements into another crystal's structure, and relaxing or resizing it with learned potentials"}, "ground_state": {"method": "r²SCAN", "program": "our DFT code", "energy_above_hull_meV_per_atom": 15, "magnetic_order": "none"}, "run_times": {"this_property": ["Our DFT code, r²SCAN single point with Bader charges (9 atoms, 640 k-points): 34 s on 4 vCPUs (AMD EPYC)."]}}